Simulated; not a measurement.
{"material": "I-42d AgAlS₂(101) on P4₃2₁2 ZnP₂(001)", "family": "junctions of semiconductors and insulators", "design": {"substrate": "ZnP2", "film": "AgAlS2", "fit": 1}, "method": "One abrupt interface between two stoichiometric slabs in vacuum, at 0 K, with the film strained to the substrate. Indices are on the axes of each space group's standard setting. Each crystal was relaxed beforehand in r²SCAN+rVV10 in VASP. The learned potential PET-MAD ranked its faces and endings, and with D3 chose the arrangement, and but for magnetic metals and some other magnets set the film's thinning and inner displacements and each slab's far face, which DFT holds as they are. r²SCAN+rVV10 in our DFT code (PAW, 480 eV, dipole correction) relaxed up to 6 Å on each side of the interface, and the same atoms of each slab alone, for up to three pairs of endings. The values are those of the pair with the highest work of separation less the cost of its two cuts, which is the potential's less what the bare slabs gain in DFT. Band edges are those of the unstrained bulk crystals in HSE06, plus any spin–orbit shift from r²SCAN in VASP, lined up by the atoms' potentials in each slab's middle, and followed to the interface along any field there.", "check_against_measurements": {"summary": "The valence offsets were compared with published measurements on 103 pairs, whatever face was measured, and the conduction offsets on 40, many of them derived from measured gaps. They were 0.91 and 0.93 eV off (root mean square). Half of the valence offsets were within 0.38 eV, but 19 missed by over 1 eV, and the worst by 3.9 eV. Sorted afterwards, those with a face that is said to be made neutral by a partly filled plane, or with a warning of a field, did no better than predicting no change, and those with a gap of over 6 eV were about 1.2 eV off. The work and the dipole are unchecked. About a fifth of the library was added after this comparison: most of its magnets, ordered alloys and semimetals, every crystal of over 24 atoms, and those with Pr, Nd or a noble gas.", "properties": {"valence offset": {"bar": "missed, with a mean error in a change of 0.92 eV, against a bar of 0.35 and 1.76 for predicting no change", "least_change_taken_as_resolved": "0.95 eV"}, "conduction offset": {"bar": "missed, with a mean error in a change of 0.70 eV, against a bar of 0.35 and 1.42 for predicting no change", "least_change_taken_as_resolved": "0.95 eV"}}}, "known_limit": "Our DFT code often warns that a k-mesh, which is shifted off Γ, lacks the crystal's symmetry. For 107 bulk crystals with that warning, the HSE06 gaps were within 0.1 eV of VASP's. Its effect on the slabs is untested.", "warnings": ["Nothing tests how far the two crystals would react in time, or whether this interface could be grown. Other faces, endings or oxygen contents can give very different values."], "substrate": {"formula": "ZnP2", "space_group": "P4_32_12", "lattice_lengths_A": [5.037, 5.037, 18.366], "face": "(001)", "cells_in_the_ending": 1, "outer_planes_before_relaxing": "ZnP, P₂ at 1.4 Å, ZnP at 2.7 Å", "on_the_relaxed_bare_face": "each element's outermost atom lies at a depth of 0.0 Å for P and 0.4 Å for Zn", "hse06_gap_eV": 2.12, "r2scan_rvv10_gap_without_spin_orbit_coupling_eV": 1.59, "spin_orbit_coupling_included": true, "bare_ionisation_energy_eV": 5.39, "bare_electron_affinity_eV": 3.26}, "film": {"formula": "AgAlS2", "space_group": "I-42d", "lattice_lengths_A": [5.707, 5.707, 10.278], "face": "(101)", "cells_in_the_ending": 1, "outer_planes_before_relaxing": "Ag, S at 0.6 Å, Ag at 1.2 Å, S at 2.1 Å", "on_the_relaxed_bare_face": "each element's outermost atom lies at a depth of 0.0 Å for S, 0.5 Å for Ag and 2.1 Å for Al", "note": "The lattice lengths are the unstrained crystal's, and the bare levels the strained film's.", "hse06_gap_eV": 3.19, "r2scan_rvv10_gap_without_spin_orbit_coupling_eV": 2.51, "spin_orbit_coupling_included": true, "bare_ionisation_energy_eV": 6.57, "bare_electron_affinity_eV": 3.38}, "fit": "4 cells of AgAlS₂(101) on 5 of ZnP₂(001), with [010] along [120], in 126.8 Å² and 248 atoms; the film is strained by −1.3% and −4.2% in the plane and +2.9% along its normal", "values": {"valence_offset_eV": -0.48, "conduction_offset_eV": 0.59, "work_of_separation_J_per_m2": 0.92, "shortest_distance_across_A": 2.3, "interface_dipole_eV": 0.7, "alignment": "straddling (type I), with the lower conduction edge in ZnP₂ and the higher valence edge in ZnP₂"}, "standard_errors": {}, "definitions": {"valence_offset_eV": "The film's valence edge less the substrate's.", "conduction_offset_eV": "The film's conduction edge less the substrate's.", "work_of_separation_J_per_m2": "The energy to part the interface into two relaxed slabs, with the film still strained.", "shortest_distance_across_A": "The shortest distance between an atom of the substrate and one of the film.", "interface_dipole_eV": "How far joining raises the film's levels against the substrate's, from where a common vacuum level puts them."}, "search": ["the learned potential PET-MAD, with D3's dispersion, relaxed 96 placings of 2 pairs of endings, and has a work of separation of 0.97 J/m² for this one", "ZnP₂ ends, before relaxing and in one cell of its face, in ZnP, P₂ at 1.4 Å, ZnP at 2.7 Å", "AgAlS₂ ends, before relaxing and in one cell of its face, in Ag, S at 0.6 Å, Ag at 1.2 Å, S at 2.1 Å"], "other_endings": ["in the same DFT with AgAlS₂ ending in S, Al at 0.4 Å, S at 1.0 Å, Al at 1.7 Å, which ranks 0.18 J/m² behind: valence offset −0.73 eV, conduction offset +0.34 eV, dipole +0.76 eV and work of separation 0.74 J/m², with a bare ionisation energy of 6.88 eV for AgAlS₂ and S–Zn nearest across (its joined cell's furthest atom, of Al, moved 0.90 Å)"], "bonding": "shortest distance across 2.30 Å (S–Zn, the film's atom first); contacts within 1.17 times their covalent radii and 0.7 Å of both atoms' shortest: S–Zn 3.2 per nm² at 2.30–2.46 Å, Ag–P 5.5 per nm² at 2.41–2.90 Å, Ag–Zn 3.2 per nm² at 2.76–2.90 Å", "structure": {"cell_A": [[5.037, 10.073, 0.0], [-10.073, 5.037, 0.0], [0.0, 0.0, 50.4]], "symbols": "Zn P P P P Zn Zn P P P P Zn Zn P P P P Zn Zn P P P P Zn Zn P P P P Zn Zn P P P P Zn Zn P P P P Zn Zn P P P P Zn Zn P P P P Zn Zn P P P P Zn Zn P P P P Zn Zn P P P P Zn Zn P P P P Zn Zn P P P P Zn Zn P P P P Zn Zn P P P P Zn Zn P P P P Zn Zn P P P P Zn Zn P P P P Zn Zn P P P P Zn S Al S Al S Ag S Ag S Al S Al S Ag S Ag S Al S Al S Ag S Ag S Al S Al S Ag S Ag S Al S Al S Ag S Ag S Al S Al S Ag S Ag S Al S Al S Ag S Ag S Al S Al S Ag S Ag S Al S Al S Ag S Ag S Al S Al S Ag S Ag S Al S Al S Ag S Ag S Al S Al S Ag S Ag S Al S Al S Ag S Ag S Al S Al S Ag S Ag S Al S Al S Ag S Ag S Al S Al S Ag S Ag", "substrate_atoms": 120, "positions_from_the_learned_potential_A": [[-3.0, 9.44, 6.92], [-1.41, 6.05, 6.51], [-2.4, 7.43, 7.86], [-5.0, 5.07, 7.91], [-4.07, 6.63, 9.1], [-0.7, 8.3, 9.25], [-3.29, 5.72, 11.1], [-1.61, 9.07, 11.26], [-0.04, 9.98, 12.45], [-2.48, 7.46, 12.49], [-0.91, 6.56, 13.68], [-4.26, 8.24, 13.83], [-1.84, 5.81, 15.69], [-3.52, 9.16, 15.85], [-2.61, 7.6, 17.04], [-0.1, 10.03, 17.08], [-0.99, 8.45, 18.27], [-4.36, 6.78, 18.41], [-1.74, 9.33, 20.29], [-3.52, 6.03, 20.44], [-5.08, 5.15, 21.66], [-2.59, 7.61, 21.67], [-4.05, 8.64, 22.88], [-0.78, 6.88, 22.99], [-8.04, 4.4, 6.92], [-1.41, 11.08, 6.51], [-2.4, 12.47, 7.86], [-5.0, 10.11, 7.91], [-4.07, 11.66, 9.1], [-5.73, 3.27, 9.25], [-3.29, 10.75, 11.1], [-6.64, 4.04, 11.26], [-5.08, 4.94, 12.45], [-2.48, 12.5, 12.49], [-0.91, 11.59, 13.68], [-4.26, 13.27, 13.83], [-1.84, 10.85, 15.69], [-3.52, 14.2, 15.85], [-2.61, 12.63, 17.04], [-5.13, 5.0, 17.08], [-6.02, 3.42, 18.28], [-4.34, 11.81, 18.42], [-6.81, 4.32, 20.31], [-3.41, 11.01, 20.41], [-5.01, 10.12, 21.55], [-2.55, 12.61, 21.69], [-4.06, 13.49, 22.95], [-0.66, 11.85, 22.96], [2.03, 4.4, 6.92], [-6.44, 6.05, 6.51], [-7.44, 7.43, 7.86], [-10.04, 5.07, 7.91], [-9.1, 6.63, 9.1], [-5.73, 8.3, 9.25], [-8.33, 5.72, 11.1], [-6.64, 9.07, 11.26], [-5.08, 9.98, 12.45], [-7.51, 7.46, 12.49], [-5.95, 6.56, 13.68], [0.77, 3.2, 13.83], [-6.87, 5.81, 15.69], [1.52, 4.12, 15.85], [-7.65, 7.6, 17.04], [-5.13, 10.03, 17.08], [-6.02, 8.46, 18.26], [0.68, 1.73, 18.43], [-6.81, 9.38, 20.23], [-8.51, 5.99, 20.45], [-10.01, 5.07, 21.73], [-7.66, 7.68, 21.59], [0.91, 3.64, 22.82], [-6.0, 6.89, 23.09], [2.03, 9.44, 6.92], [-6.44, 11.08, 6.51], [2.63, 7.43, 7.86], [0.03, 5.07, 7.91], [0.97, 6.63, 9.1], [-5.73, 13.34, 9.25], [1.74, 5.72, 11.1], [3.43, 9.07, 11.26], [-5.08, 15.01, 12.45], [2.56, 7.46, 12.49], [-5.95, 11.59, 13.68], [0.77, 8.24, 13.83], [-6.87, 10.85, 15.69], [1.52, 9.16, 15.85], [2.42, 7.6, 17.04], [4.94, 10.03, 17.08], [4.06, 8.46, 18.28], [0.69, 6.78, 18.41], [3.32, 9.34, 20.34], [1.61, 6.03, 20.38], [0.01, 5.16, 21.53], [2.47, 7.61, 21.7], [0.94, 8.51, 22.9], [-5.77, 11.87, 22.95], [-3.0, 4.4, 6.92], [-1.41, 1.01, 6.51], [-2.4, 2.39, 7.86], [0.03, 10.11, 7.91], [0.97, 11.66, 9.1], [-0.7, 3.27, 9.25], [1.74, 10.75, 11.1], [-1.61, 4.04, 11.26], [-0.04, 4.94, 12.45], [-2.48, 2.42, 12.49], [-0.91, 1.52, 13.68], [-4.26, 3.2, 13.83], [3.2, 10.85, 15.69], [-3.52, 4.12, 15.85], [-2.61, 2.56, 17.04], [-0.1, 5.0, 17.08], [-1.0, 3.43, 18.27], [0.69, 11.8, 18.42], [-1.8, 4.38, 20.24], [1.63, 11.01, 20.4], [0.07, 10.08, 21.6], [-2.62, 2.63, 21.6], [-4.17, 3.53, 22.82], [-0.82, 1.94, 22.9], [-1.76, 2.53, 43.89], [-3.66, 2.38, 42.89], [-4.97, 4.1, 43.07], [-7.01, 3.64, 42.3], [0.78, 10.65, 41.79], [-4.12, 5.11, 40.93], [-4.66, 7.53, 40.34], [-3.22, 1.69, 39.78], [-4.23, 3.84, 38.79], [-6.37, 3.32, 38.42], [1.44, 10.23, 37.75], [-3.18, 4.87, 37.09], [-4.04, 6.9, 36.72], [-2.56, 1.32, 35.76], [-3.31, 3.68, 35.19], [-5.65, 2.86, 34.61], [2.21, 10.06, 33.65], [-2.44, 4.5, 33.28], [-3.45, 6.38, 32.62], [-5.56, 6.06, 31.96], [-2.64, 3.05, 31.59], [-4.93, 2.51, 30.63], [-5.69, 4.86, 30.05], [-1.67, 3.76, 29.35], [-0.21, 11.19, 28.61], [-4.74, 5.68, 28.18], [-2.19, 2.43, 27.21], [0.58, 12.26, 26.83], [-5.23, 4.25, 26.52], [1.42, 9.09, 25.25], [-0.22, 11.07, 25.11], [-3.48, 4.71, 24.8], [-5.54, 7.56, 43.89], [-7.43, 7.42, 42.89], [1.32, 4.1, 43.07], [-0.71, 3.64, 42.3], [-8.04, 5.62, 41.79], [2.18, 5.11, 40.93], [1.63, 7.53, 40.34], [-7.0, 6.72, 39.78], [-8.0, 8.87, 38.79], [-0.07, 3.32, 38.42], [-7.37, 5.2, 37.75], [-6.96, 9.91, 37.09], [2.25, 6.9, 36.72], [-6.34, 6.36, 35.76], [-7.09, 8.71, 35.19], [0.65, 2.86, 34.61], [-6.6, 5.02, 33.65], [-6.22, 9.54, 33.28], [2.85, 6.38, 32.62], [0.74, 6.06, 31.96], [-6.42, 8.08, 31.59], [-8.71, 7.55, 30.63], [0.61, 4.86, 30.05], [-5.47, 9.08, 29.53], [-9.0, 6.13, 28.51], [1.49, 5.72, 28.18], [-5.7, 7.6, 27.55], [-7.81, 7.23, 26.92], [1.17, 4.12, 26.67], [-2.7, 13.79, 25.1], [-7.55, 6.33, 24.88], [2.34, 4.74, 24.43], [0.76, 7.56, 43.89], [-1.14, 7.42, 42.89], [-2.46, 9.14, 43.07], [-4.49, 8.68, 42.3], [-1.74, 5.62, 41.79], [-1.6, 10.15, 40.93], [-2.14, 12.57, 40.34], [-0.7, 6.72, 39.78], [-1.71, 8.87, 38.79], [-3.85, 8.35, 38.42], [-1.07, 5.2, 37.75], [-0.66, 9.91, 37.09], [-1.52, 11.93, 36.72], [-0.04, 6.36, 35.76], [-0.8, 8.71, 35.19], [-3.13, 7.9, 34.61], [-0.3, 5.02, 33.65], [0.07, 9.54, 33.28], [-0.93, 11.42, 32.62], [-3.04, 11.09, 31.96], [-0.12, 8.08, 31.59], [-2.41, 7.55, 30.63], [-3.17, 9.9, 30.05], [0.82, 8.99, 29.46], [-2.57, 6.05, 28.59], [-2.32, 10.68, 28.12], [0.6, 7.62, 27.39], [-1.54, 7.16, 26.91], [-2.7, 9.03, 26.68], [-0.84, 3.34, 25.14], [-1.44, 5.98, 25.0], [-2.42, 9.97, 24.28], [-3.02, 12.6, 43.89], [-4.92, 12.45, 42.89], [3.84, 9.14, 43.07], [1.8, 8.68, 42.3], [-5.52, 10.65, 41.79], [4.7, 10.15, 40.93], [-0.89, 2.49, 40.34], [-4.48, 11.76, 39.78], [-5.48, 13.91, 38.79], [2.45, 8.35, 38.42], [-4.85, 10.23, 37.75], [-9.48, 4.87, 37.09], [-0.27, 1.86, 36.72], [-3.82, 11.4, 35.76], [-4.57, 13.75, 35.19], [3.17, 7.9, 34.61], [-4.08, 10.06, 33.65], [-8.74, 4.5, 33.28], [0.33, 1.35, 32.62], [-1.78, 1.02, 31.96], [-3.9, 13.12, 31.59], [-6.19, 12.59, 30.63], [3.13, 9.9, 30.05], [-2.97, 14.0, 29.4], [-6.44, 11.24, 28.58], [-1.11, 0.66, 28.1], [-3.3, 12.56, 27.31], [-5.48, 12.24, 26.84], [3.71, 9.24, 26.38], [-4.95, 8.37, 25.22], [-5.69, 10.94, 25.04], [0.1, 0.59, 24.89]], "relaxed_positions_A": [[-3.0, 9.44, 6.92], [-1.41, 6.05, 6.51], [-2.4, 7.43, 7.86], [-5.0, 5.07, 7.91], [-4.07, 6.63, 9.1], [-0.7, 8.3, 9.25], [-3.29, 5.72, 11.1], [-1.61, 9.07, 11.26], [-0.04, 9.98, 12.45], [-2.48, 7.46, 12.49], [-0.91, 6.56, 13.68], [-4.26, 8.24, 13.83], [-1.84, 5.81, 15.69], [-3.52, 9.16, 15.85], [-2.61, 7.6, 17.04], [-0.1, 10.03, 17.08], [-1.0, 8.46, 18.27], [-4.36, 6.78, 18.42], [-1.74, 9.35, 20.29], [-3.5, 6.04, 20.45], [-5.05, 5.17, 21.7], [-2.58, 7.63, 21.67], [-4.0, 8.68, 22.9], [-0.77, 6.91, 23.0], [-8.04, 4.4, 6.92], [-1.41, 11.08, 6.51], [-2.4, 12.47, 7.86], [-5.0, 10.11, 7.91], [-4.07, 11.66, 9.1], [-5.73, 3.27, 9.25], [-3.29, 10.75, 11.1], [-6.64, 4.04, 11.26], [-5.08, 4.94, 12.45], [-2.48, 12.5, 12.49], [-0.91, 11.59, 13.68], [-4.26, 13.27, 13.83], [-1.84, 10.85, 15.69], [-3.52, 14.2, 15.85], [-2.61, 12.63, 17.04], [-5.13, 5.0, 17.08], [-6.03, 3.43, 18.29], [-4.35, 11.81, 18.42], [-6.78, 4.33, 20.33], [-3.41, 11.04, 20.42], [-5.0, 10.14, 21.58], [-2.51, 12.61, 21.71], [-4.0, 13.52, 22.99], [-0.63, 11.87, 23.0], [2.03, 4.4, 6.92], [-6.44, 6.05, 6.51], [-7.44, 7.43, 7.86], [-10.04, 5.07, 7.91], [-9.1, 6.63, 9.1], [-5.73, 8.3, 9.25], [-8.33, 5.72, 11.1], [-6.64, 9.07, 11.26], [-5.08, 9.98, 12.45], [-7.51, 7.46, 12.49], [-5.95, 6.56, 13.68], [0.77, 3.2, 13.83], [-6.87, 5.81, 15.69], [1.52, 4.12, 15.85], [-7.65, 7.6, 17.04], [-5.13, 10.03, 17.08], [-6.04, 8.46, 18.27], [0.68, 1.73, 18.44], [-6.81, 9.4, 20.25], [-8.49, 6.02, 20.47], [-9.97, 5.05, 21.75], [-7.64, 7.69, 21.64], [0.95, 3.7, 22.88], [-5.96, 6.9, 23.12], [2.03, 9.44, 6.92], [-6.44, 11.08, 6.51], [2.63, 7.43, 7.86], [0.03, 5.07, 7.91], [0.97, 6.63, 9.1], [-5.73, 13.34, 9.25], [1.74, 5.72, 11.1], [3.43, 9.07, 11.26], [-5.08, 15.01, 12.45], [2.56, 7.46, 12.49], [-5.95, 11.59, 13.68], [0.77, 8.24, 13.83], [-6.87, 10.85, 15.69], [1.52, 9.16, 15.85], [2.42, 7.6, 17.04], [4.94, 10.03, 17.08], [4.05, 8.46, 18.29], [0.68, 6.79, 18.41], [3.33, 9.35, 20.35], [1.62, 6.06, 20.41], [0.01, 5.18, 21.56], [2.49, 7.62, 21.72], [0.96, 8.53, 22.93], [-5.74, 11.9, 22.98], [-3.0, 4.4, 6.92], [-1.41, 1.01, 6.51], [-2.4, 2.39, 7.86], [0.03, 10.11, 7.91], [0.97, 11.66, 9.1], [-0.7, 3.27, 9.25], [1.74, 10.75, 11.1], [-1.61, 4.04, 11.26], [-0.04, 4.94, 12.45], [-2.48, 2.42, 12.49], [-0.91, 1.52, 13.68], [-4.26, 3.2, 13.83], [3.2, 10.85, 15.69], [-3.52, 4.12, 15.85], [-2.61, 2.56, 17.04], [-0.1, 5.0, 17.08], [-1.0, 3.43, 18.28], [0.69, 11.8, 18.43], [-1.79, 4.38, 20.26], [1.63, 11.03, 20.43], [0.07, 10.09, 21.62], [-2.6, 2.63, 21.64], [-4.13, 3.55, 22.87], [-0.72, 1.97, 22.83], [-1.73, 2.59, 43.93], [-3.62, 2.44, 42.92], [-4.94, 4.17, 43.11], [-6.98, 3.7, 42.34], [0.81, 10.71, 41.83], [-4.09, 5.17, 40.97], [-4.63, 7.59, 40.37], [-3.19, 1.75, 39.82], [-4.19, 3.9, 38.82], [-6.33, 3.38, 38.46], [1.48, 10.29, 37.79], [-3.15, 4.93, 37.13], [-4.01, 6.96, 36.76], [-2.53, 1.39, 35.8], [-3.28, 3.74, 35.22], [-5.61, 2.93, 34.64], [2.25, 10.12, 33.69], [-2.41, 4.56, 33.32], [-3.42, 6.44, 32.65], [-5.52, 6.12, 32.0], [-2.61, 3.11, 31.63], [-4.9, 2.57, 30.67], [-5.66, 4.93, 30.09], [-1.64, 3.8, 29.37], [-0.16, 11.25, 28.65], [-4.7, 5.72, 28.21], [-2.13, 2.47, 27.21], [0.64, 12.29, 26.85], [-5.18, 4.29, 26.55], [1.48, 9.11, 25.25], [-0.16, 11.09, 25.14], [-3.44, 4.77, 24.83], [-5.51, 7.63, 43.93], [-7.4, 7.48, 42.92], [1.35, 4.17, 43.11], [-0.68, 3.7, 42.34], [-8.0, 5.68, 41.83], [2.21, 5.17, 40.97], [1.67, 7.59, 40.37], [-6.97, 6.78, 39.82], [-7.97, 8.93, 38.82], [-0.04, 3.38, 38.46], [-7.34, 5.26, 37.79], [-6.93, 9.97, 37.13], [2.29, 6.96, 36.76], [-6.3, 6.42, 35.8], [-7.06, 8.78, 35.22], [0.68, 2.93, 34.64], [-6.57, 5.08, 33.69], [-6.19, 9.6, 33.32], [2.88, 6.44, 32.65], [0.77, 6.12, 32.0], [-6.38, 8.14, 31.63], [-8.68, 7.61, 30.67], [0.64, 4.93, 30.09], [-5.44, 9.12, 29.56], [-8.96, 6.17, 28.55], [1.52, 5.78, 28.21], [-5.66, 7.65, 27.56], [-7.78, 7.27, 26.97], [1.21, 4.16, 26.71], [-2.56, 13.72, 25.11], [-7.54, 6.35, 24.93], [2.34, 4.83, 24.49], [0.79, 7.63, 43.93], [-1.11, 7.48, 42.92], [-2.42, 9.2, 43.11], [-4.46, 8.74, 42.34], [-1.71, 5.68, 41.83], [-1.57, 10.21, 40.97], [-2.11, 12.63, 40.37], [-0.67, 6.78, 39.82], [-1.67, 8.93, 38.82], [-3.82, 8.41, 38.46], [-1.04, 5.26, 37.79], [-0.63, 9.97, 37.13], [-1.49, 11.99, 36.76], [-0.01, 6.42, 35.8], [-0.76, 8.78, 35.22], [-3.1, 7.96, 34.64], [-0.27, 5.08, 33.69], [0.11, 9.6, 33.32], [-0.9, 11.48, 32.65], [-3.01, 11.16, 32.0], [-0.09, 8.14, 31.63], [-2.38, 7.61, 30.67], [-3.14, 9.96, 30.09], [0.85, 9.03, 29.5], [-2.53, 6.1, 28.63], [-2.28, 10.74, 28.16], [0.64, 7.67, 27.41], [-1.51, 7.22, 26.95], [-2.68, 9.1, 26.72], [-0.81, 3.45, 25.17], [-1.42, 6.07, 25.04], [-2.38, 9.96, 24.3], [-2.99, 12.66, 43.93], [-4.88, 12.51, 42.92], [3.87, 9.2, 43.11], [1.84, 8.74, 42.34], [-5.49, 10.71, 41.83], [4.73, 10.21, 40.97], [-0.85, 2.56, 40.37], [-4.45, 11.82, 39.82], [-5.45, 13.97, 38.82], [2.48, 8.41, 38.46], [-4.82, 10.29, 37.79], [-9.44, 4.93, 37.13], [-0.23, 1.92, 36.76], [-3.79, 11.46, 35.8], [-4.54, 13.81, 35.22], [3.2, 7.96, 34.64], [-4.05, 10.12, 33.69], [-8.71, 4.56, 33.32], [0.36, 1.41, 32.65], [-1.75, 1.08, 32.0], [-3.87, 13.18, 31.63], [-6.16, 12.65, 30.67], [3.16, 9.96, 30.09], [-2.93, 14.04, 29.44], [-6.41, 11.29, 28.61], [-1.06, 0.7, 28.14], [-3.26, 12.62, 27.35], [-5.44, 12.27, 26.86], [3.75, 9.29, 26.42], [-4.92, 8.4, 25.22], [-5.65, 10.98, 25.08], [0.22, 0.48, 24.95]], "largest_force_eV_per_A": 0.051}, "run_times": ["structure search with the learned potential PET-MAD and D3 (248 atoms): 979 s on 16 vCPUs (AMD EPYC).", "r²SCAN+rVV10 potentials and edges of a bulk crystal in our DFT code, 2 runs (8 to 24 atoms): 5 to 7 s each on 16 vCPUs (AMD EPYC).", "HSE06 band edges of a bulk crystal in our DFT code (24 atoms): 18 s on 60 vCPUs (AMD EPYC).", "HSE06 band edges of a bulk crystal in our DFT code (8 atoms): 9 s on 16 vCPUs (AMD EPYC).", "r²SCAN+rVV10 relaxation of a slab in our DFT code, 5 runs (120 to 248 atoms): 89 to 1,369 s each on 16 vCPUs (AMD EPYC, Intel Xeon).", "r²SCAN+rVV10 single point of a slab in our DFT code, 5 runs (120 to 248 atoms): 37 to 280 s each on 16 vCPUs (AMD EPYC, Intel Xeon)."]}